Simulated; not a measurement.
{"formula": "La2WN4", "space_group": "Fddd", "property": "lattice thermal conductivity", "of": {"temperature_K": 300}, "method": {"name": "the phonons' Boltzmann equation with three-phonon, four-phonon and isotope scattering, and wave-like tunnelling between branches, on forces from r²SCAN", "program": "The DFT code, phono3py 4.13 and FourPhonon 1.3, with our own scripts for the force constants", "known_error": "In our test of r²SCAN near 300 K on 44 crystals that are bonded in three dimensions, it lay typically 13% above single crystals' measured values and 50% above polycrystals', and one in ten was off by a factor of 2."}, "notes": ["The crystal is taken as perfectly ordered, and any mixing of its elements on one kind of site, as in a solid solution, would usually lower the conductivity, and greatly if their masses differ widely.", "The conductivity is a mean over directions, for the perfect lattice as it is at 0 K, whether or not that survives to this temperature.", "The force constants were fitted to the forces in 100 randomly displaced supercells, with Born charges found by perturbation theory with r²SCAN.", "The strongest bonds set the cubic forces' share, which says little of a loosely held atom.", "The carriers' medians are weighted by the heat that each mode carries, and that of the free path needn't be the product of the other two. These medians follow whichever modes still carry the heat, so more scattering can raise them.", "Branches are counted from the lowest at each wavevector.", "The phonons' mesh has 700 wavevectors, and a listed mode's share of the heat is that of all its equivalent wavevectors together. The modes nearest Γ also stand for the longer waves that the mesh misses, so their shares, and those of the lowest frequencies, depend on the mesh.", "Tunnelling between branches is in the conductivity, and is left out of the shares of the heat and of the medians.", "Wavevectors q are in the reciprocal axes of the conventional cell.", "The values leave out spin–orbit coupling.", "The remaining notes are on the crystal's structure and ground state.", "The gap in r²SCAN is typically 20 to 30% too narrow, by our tests."], "values": {"conductivity_W_per_m_K": 5.8, "conductivity_by_axis_W_per_m_K": {"a": 5.2, "b": 6.1, "c": 6.2}, "isotopically_pure_conductivity_W_per_m_K": 5.8, "conductivity_in_100_nm_grains_W_per_m_K": 3.9, "conductivity_by_axis_within_one_100_nm_grain_W_per_m_K": {"a": 3.7, "b": 4.0, "c": 3.9}, "frequency_below_which_heat_is_carried_in_100_nm_grains_cm-1": {"50%": 67, "90%": 184}, "percent_of_heat_by_the_lowest_three_branches_in_100_nm_grains": 54, "lattice_thermal_diffusivity_mm2_per_s": 3.1, "isochoric_heat_capacity_MJ_per_m3_K": 1.9, "heat_carriers": {"median_free_path_nm": 39, "median_speed_km_per_s": 2.5, "median_lifetime_ps": 14, "percent_of_heat_capacity_that_carries_half_the_heat": 1.3}, "frequency_below_which_heat_is_carried_cm-1": {"50%": 49, "90%": 136}, "percent_of_heat_by_frequency_cm-1": {"0 to 50": 51, "50 to 100": 32, "100 to 150": 9, "150 to 200": 3, "200 to 250": 1, "250 to 300": 1, "over 300": 5}, "percent_of_heat_by_branch": {"1": 21, "2": 28, "3": 18, "4": 6, "5": 5, "6": 5, "7 to 42": 17}, "modes_that_carry_the_most_heat": [{"branch": 3, "at": "q = (0, 0, 1/5)", "equivalent_wavevectors": 2, "frequency_cm-1": 31, "speed_km_per_s": 6.0, "lifetime_ps": 64, "percent_of_heat": 2.9}, {"branch": 2, "at": "q = (1/7, 1/5, 1/5)", "equivalent_wavevectors": 8, "frequency_cm-1": 29, "speed_km_per_s": 3.0, "lifetime_ps": 52, "percent_of_heat": 2.4}, {"branch": 2, "at": "q = (0, 1/5, 1/5)", "equivalent_wavevectors": 4, "frequency_cm-1": 26, "speed_km_per_s": 3.4, "lifetime_ps": 71, "percent_of_heat": 2.2}, {"branch": 3, "at": "q = (0, 1/5, 0)", "equivalent_wavevectors": 2, "frequency_cm-1": 32, "speed_km_per_s": 4.9, "lifetime_ps": 51, "percent_of_heat": 2.0}, {"branch": 3, "at": "q = (0, 1/5, 1/5)", "equivalent_wavevectors": 4, "frequency_cm-1": 37, "speed_km_per_s": 4.6, "lifetime_ps": 35, "percent_of_heat": 2.0}, {"branch": 3, "at": "q = (1/7, 1/5, 1/5)", "equivalent_wavevectors": 8, "frequency_cm-1": 47, "speed_km_per_s": 4.3, "lifetime_ps": 16, "percent_of_heat": 1.5}, {"branch": 2, "at": "q = (1/7, 1/5, 0)", "equivalent_wavevectors": 4, "frequency_cm-1": 28, "speed_km_per_s": 3.0, "lifetime_ps": 54, "percent_of_heat": 1.4}, {"branch": 3, "at": "q = (1/7, 0, 1/5)", "equivalent_wavevectors": 4, "frequency_cm-1": 42, "speed_km_per_s": 4.6, "lifetime_ps": 22, "percent_of_heat": 1.4}], "heat_capacity_weighted_anharmonic_linewidth_percent_of_frequency": 2.1, "cubic_forces_at_classical_thermal_displacements_percent_of_harmonic": 14, "four_phonon_percent_of_heat_carrying_phonons_scattering": 3, "tunnelling_percent_of_conductivity": 5}, "structure": {"origin_choice": 2, "cell": {"a": 6.758, "b": 10.691, "c": 13.222}, "sites": [["La", "16f", 0.125, 0.4369, 0.125], ["W", "8a", 0.125, 0.125, 0.125], ["N", "32h", 0.0324, 0.2631, 0.4477]], "relaxed_in": "r²SCAN", "starting_structure": "a guess, made by putting other elements into another crystal's structure, and relaxing or resizing it with learned potentials"}, "ground_state": {"method": "r²SCAN", "program": "dft", "energy_above_hull_meV_per_atom": 0, "magnetic_order": "none"}, "notes_on_the_results": {"notes": ["The conductivity would be 3% higher without four-phonon scattering, and 1% higher in the relaxation-time approximation.", "Our own correction for the longest sound waves, which phono3py's mesh samples poorly, gives 10% of the conductivity.", "The grains' walls are taken to scatter every phonon. The conductivity in grains includes 0.29 W/(m K) of tunnelling, which was calculated again with the walls' scattering added to the modes' widths. The values by axis within one grain include tunnelling.", "Tunnelling isn't calculated again for the mean values without four-phonon scattering and with one isotope of each element, but is held at 0.29 W/(m K).", "By the fitted force constants, the lowest optical mode at Γ is 62 cm⁻¹, moving the atoms mostly along a, with 76% of its kinetic energy on La and 16% on W; and the lowest mode of the waves that double the cell, at the zone-boundary point q = (0, 0, 1), is 31 cm⁻¹, with 54% of its kinetic energy on La, 35% on W and 12% on N. Under 40 cm⁻¹ the fit can be off by tens of cm⁻¹, and can hide a weak instability. A mode can be low because its atoms are heavy, so these shares needn't show which atom is held most loosely.", "A separate calculation of its harmonic spectrum, by frozen waves, found no imaginary mode at its own wavevectors."]}, "run_times": {"this_property": ["Drawing of randomly displaced supercells: 2 s on 4 vCPUs (Intel Xeon).", "r²SCAN single point, 96 runs: from 9 s (42 atoms, 12 k-points) to 29 s (70 atoms, 12 k-points) on 16 vCPUs, summing to 26 min.", "r²SCAN single point, 8 runs (42 atoms): from 20 s (2×2×2 k-mesh) to 25 s (9 k-points) on 4 vCPUs (AMD EPYC), summing to 3.0 min.", "r²SCAN DFPT permittivity and Born charges with their ground state (14 atoms, 75 k-points, further k-points of its own for the field's response): 24 s on 16 vCPUs (AMD EPYC).", "phono3py and FourPhonon, phonon Boltzmann transport with three-phonon scattering and randomly sampled four-phonon processes, after a fit of force constants to given forces (14 atoms, 700 three-phonon q-points): 5.3 min on 16 vCPUs (AMD EPYC).", "Together these used 8.7 vCPU-hours."]}}